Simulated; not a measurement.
{"formula": "Cs3Rb2AtO6", "space_group": "C2/m", "property": "relaxed structure and formation energy", "method": {"name": "r²SCAN", "program": "our DFT code", "known_error": "On oxides and halides in our tests, it missed measured formation enthalpies by 0.07 eV per atom and volumes by 1% on average."}, "notes": ["A learned potential took the relaxation's first steps, and DFT finished it. No distortion of lower symmetry was looked for, except any that an order of spins or orbitals brings, so the crystal may be unstable against one.", "The values with spin–orbit coupling rest on a further run, with no atom moved. All the others leave it out. In our tests on six compounds, our DFT code and VASP differed by 0.01 eV per atom on average in the coupling's effect on the formation energy.", "The hull is built from a list of measured and predicted phases of these elements, in the same method. Most of those were relaxed by a learned potential and then loosely by DFT, which in a few left the potential's cell as it was.", "A label such as Cs1 counts that element's sites, in the structure's order.", "Our list of phases has no other structure of this formula, so none was compared.", "Nearly all the compounds of At from which the hull is built are copies of like elements' compounds, so a missing competing phase is likelier than usual.", "Spin–orbit coupling, left out unless a result names it, is strong in At. In our r²SCAN tests it raised four astatides' formation energies by 0.2 eV per At atom, lowered KAtF₄'s by as much, and narrowed the astatides' gaps by up to 0.9 eV.", "Astatine has no stable isotope, so this crystal is radioactive.", "The gap in r²SCAN is typically 20 to 30% too narrow, by our tests."], "structure": {"cell": {"a": 6.906, "b": 11.884, "c": 6.858, "beta": 108.8}, "sites": [["Cs", "2a", 0, 0, 0], ["Cs", "4g", 0, 0.3269, 0], ["Rb", "4h", 0, 0.1659, 0.5], ["At", "2d", 0, 0.5, 0.5], ["O", "4i", 0.3246, 0, 0.6877], ["O", "8j", 0.1799, 0.3797, 0.6771]], "relaxed_in": "r²SCAN", "before_relaxation": {"source": "a guess, made by putting other elements into another crystal's structure, with its cell estimated from like compounds, by learned potentials and a fit to DFT's volumes", "space_group": "C2/m", "cell": {"a": 6.882, "b": 11.886, "c": 6.843, "beta": 108.7}, "sites": [["Cs", "2a", 0, 0, 0], ["Cs", "4g", 0, 0.3275, 0], ["Rb", "4h", 0, 0.1662, 0.5], ["At", "2d", 0, 0.5, 0.5], ["O", "4i", 0.3209, 0, 0.6896], ["O", "8j", 0.1825, 0.3782, 0.6791]]}}, "values": {"formation_energy_eV_per_atom": -1.208, "energy_above_hull_meV_per_atom": 0, "band_gap_eV": 1.58, "gap_is_direct": false, "least_direct_gap_eV": 1.59, "density_g_per_cm3": 5.46, "volume_Å3_per_atom": 22.2, "magnetic_order": "none", "formation_energy_with_spin_orbit_eV_per_atom": -1.147, "band_gap_with_spin_orbit_eV": 1.61, "least_direct_gap_with_spin_orbit_eV": 1.62, "dimensions_of_bonding": 3, "is_polar": false, "nearest_neighbours_Å": {"At–O": 2.02, "Rb–O": 2.9, "Cs–O": 2.94}, "neighbours": {"Cs1": "6 O (4 at 2.95 and 2 at 3.56 Å)", "Cs2": "6 O (4 at 2.94 and 2 at 3.56 Å)", "Rb": "6 O (2 at 2.90, 2 at 2.91 and 2 at 2.95 Å)", "At": "6 O (4 at 2.02 and 2 at 2.03 Å)", "O1": "1 At at 2.03 Å, 3 Cs (2 at 2.94 and 1 at 3.56 Å) and 2 Rb at 2.95 Å", "O2": "1 At at 2.02 Å, 2 Rb at 2.90 and 2.91 Å and 3 Cs (1 at 2.94, 1 at 2.95 and 1 at 3.56 Å)"}, "shortest_distances_of_other_pairs_Å": {"Cs–Cs": 3.88, "Cs–Rb": 3.93, "Rb–Rb": 3.94}, "lowest_mixture_of_other_formulas": [{"formula": "Cs2Rb3AtO6", "space_group": "C2/m", "share_of_atoms": 0.667, "formation_energy_eV_per_atom": -1.215, "structure_is_by_analogy": true}, {"formula": "Cs5AtO6", "space_group": "C2/m", "share_of_atoms": 0.333, "formation_energy_eV_per_atom": -1.196, "structure_is_by_analogy": true}], "energy_above_that_mixture_meV_per_atom": 0}, "notes_on_the_results": {"notes": ["The formation energy is relative to bcc Cs, bcc Rb, solid At₂ (a calculated form, as the solid has never been made) and O₂ molecules.", "The relaxed crystal is itself among the listed phases, one built by analogy with a form of Cs₃Rb₂IO₆.", "No moments survive from a start with parallel spins.", "The band gap is indirect, from the zone-boundary point k = (0, 0, 0.5) to Γ. The least direct gap lies at Γ. Here k is in the reciprocal axes of the conventional cell."]}, "run_times": {"relaxation_and_ground_state": ["The learned potential PET-MAD, first guess at the structure, which DFT may not use (12 atoms): 14 s on 4 vCPUs (AMD EPYC).", "Our DFT code, r²SCAN single point, 3 runs (12 atoms): from 9 s (3×3×3 k-mesh) to 56 s (36 k-points, spin-polarised) on 4 vCPUs (Intel Xeon), summing to 1.7 min.", "Our DFT code, r²SCAN relaxation (12 atoms, 36 k-points, 8 steps): 1.9 min on 4 vCPUs (Intel Xeon).", "Our DFT code, r²SCAN single point with band energies (12 atoms, 36 k-points, bands at 68 k-points): 6 s on 16 vCPUs (AMD EPYC).", "Our DFT code, r²SCAN single point with band energies (12 atoms, 36 k-points, bands at 19 k-points): 24 s on 4 vCPUs (Intel Xeon).", "Our DFT code, r²SCAN+SOC single point with band energies (12 atoms, 3×3×3 k-mesh, bands at 11 k-points): 15 s on 16 vCPUs (AMD EPYC).", "Together these used 22 vCPU-minutes."]}}